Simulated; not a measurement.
{"material": "P-6m2 NbN(10-11) on Pnma Sb₂Se₃(100)", "family": "metals on semiconductors and insulators", "design": {"substrate": "Sb2Se3", "film": "NbN P-6m2", "fit": 1}, "method": "One abrupt interface between two stoichiometric slabs in vacuum, at 0 K, with the film strained to the substrate. Indices are on the axes of each space group's standard setting. Each crystal was relaxed beforehand in r²SCAN+rVV10 in VASP. The learned potential PET-MAD ranked its faces and endings, and with D3 chose the arrangement, and but for magnetic metals and some other magnets set the film's thinning and inner displacements and each slab's far face, which DFT holds as they are. r²SCAN+rVV10 in our DFT code (PAW, 480 eV, dipole correction) relaxed up to 6 Å on each side of the interface, and the same atoms of each slab alone, for up to three pairs of endings. The values are those of the pair with the highest work of separation less the cost of its two cuts, which is the potential's less what the bare slabs gain in DFT. Band edges are those of the unstrained bulk crystals in HSE06, plus any spin–orbit shift from r²SCAN in VASP, lined up by the atoms' potentials in each slab's middle, and followed to the interface along any field there.", "check_against_measurements": {"summary": "The barriers were compared with published measurements on 249 pairs, whatever face was measured and with a pair's two barriers related by its measured gap, and were 0.45 eV off for electrons and 0.53 for holes (root mean square), with the largest misses on wide gaps. Their differences between two substrates under one metal beat predicting none, though for electrons only narrowly without the gaps of over 5 eV, but those between two metals on one substrate didn't: they were 0.44 eV off against 0.38, though 70% of those measured at 0.2 eV or more had the right sign. The works were compared with those of 62 pairs, mostly from liquid drops on ceramics or glass and then raised by 28% (the median by which the solid metals' calculated surface energies exceed their liquids' measured surface tensions), and were 0.76 J/m² too high on average, most of all on nitrides, SiC and diamond, and their differences were worse than predicting none (1.04 against 0.54 J/m²). The dipole is unchecked. Where two metals' barriers were calculated to differ by 0.65 eV or more, the measured difference was typically a third of that, so a ranking of metals is the calculation's, and may not hold in real contacts. The 25 electron barriers that were calculated at 0.6 eV or less, with 1.5 eV or more for holes, were 0.5 eV too low on average. About a fifth of the library was added after this comparison: most of its magnets, ordered alloys and semimetals, every crystal of over 24 atoms, and those with Pr, Nd or a noble gas. Eleven electron barriers with those metals, seven of them Cr's, were then 0.77 eV off, or 0.43 without Cr on BN, which was 2.2 eV too low. Three more were stopped unfinished.", "properties": {"electron barrier": {"bar": "missed, with an error in a change of substrate of 0.63 eV, against a bar of 0.40 and 1.31 for predicting no change", "least_change_taken_as_resolved": "0.65 eV"}, "hole barrier": {"bar": "missed, with an error in a change of substrate of 0.80 eV, against a bar of 0.40 and 1.71 for predicting no change", "least_change_taken_as_resolved": "0.8 eV"}}, "failed": {"a barrier's change between two metals on one substrate": "an error of 0.44 eV, against a bar of 0.40 and 0.38 for predicting no change", "work of separation": "an error in a change of 1.04 J/m², against a bar of 0.45 and 0.54 for predicting no change"}}, "known_limit": "Against measurements of liquid metals on crystals with a gap, this method's works of separation did worse than predicting no change. They are those of ideal, clean faces, and can be many times the measured ones, above all on diamond, SiC and nitrides.", "warnings": ["Nothing tests how far the two crystals would react in time, or whether this interface could be grown. Other faces, endings or oxygen contents can give very different values."], "caution": "Some of these results are doubtful; see the notes after them.", "substrate": {"formula": "Sb2Se3", "space_group": "Pnma", "lattice_lengths_A": [11.993, 3.991, 11.636], "face": "(100)", "cells_in_the_ending": 1, "outer_planes_before_relaxing": "Se, SbSe at 0.9 Å, SbSe at 2.0 Å, SbSe at 3.0 Å", "on_the_relaxed_bare_face": "each element's outermost atom lies at a depth of 0.0 Å for Se and 0.9 Å for Sb", "hse06_gap_eV": 1.34, "r2scan_rvv10_gap_without_spin_orbit_coupling_eV": 1.12, "spin_orbit_coupling_included": true, "bare_ionisation_energy_eV": 5.47, "bare_electron_affinity_eV": 4.13}, "film": {"formula": "NbN", "space_group": "P-6m2", "lattice_lengths_A": [2.948, 2.948, 2.873], "face": "(10-11)", "cells_in_the_ending": 1, "outer_planes_before_relaxing": "Nb, N at 0.3 Å, Nb at 1.9 Å, N at 2.2 Å", "on_the_relaxed_bare_face": "each element's outermost atom lies at a depth of 0.0 Å for Nb and 0.3 Å for N", "note": "The lattice lengths are the unstrained crystal's, and the bare levels the strained film's.", "bare_work_function_eV": 3.72}, "fit": "8 cells of NbN(10-11) on 2 of Sb₂Se₃(100), with [10-1-2] along [010], in 92.9 Å² and 192 atoms; the film is strained by +3.9% and −1.3% in the plane and −0.6% along its normal", "values": {"electron_barrier_eV": 0.11, "hole_barrier_eV": 1.23, "work_of_separation_J_per_m2": 2.33, "shortest_distance_across_A": 2.39, "interface_dipole_eV": -0.53}, "standard_errors": {"electron_barrier_eV": 0.2, "hole_barrier_eV": 0.2, "interface_dipole_eV": 0.2}, "definitions": {"electron_barrier_eV": "The substrate's conduction edge less the Fermi level.", "hole_barrier_eV": "The Fermi level less the substrate's valence edge.", "work_of_separation_J_per_m2": "The energy to part the interface into two relaxed slabs, with the film still strained.", "shortest_distance_across_A": "The shortest distance between an atom of the substrate and one of the film.", "interface_dipole_eV": "How far joining raises the film's levels against the substrate's, from where a common vacuum level puts them.", "standard_errors": "Rough allowances for tied endings, a field in a slab, charge in r²SCAN's bands or a semimetal's gap on the k-mesh. They aren't statistical, and leave out the method's own error."}, "search": ["the learned potential PET-MAD, with D3's dispersion, relaxed 32 placings, and has a work of separation of 2.26 J/m² for this one", "Sb₂Se₃ ends, before relaxing and in one cell of its face, in Se, SbSe at 0.9 Å, SbSe at 2.0 Å, SbSe at 3.0 Å", "NbN ends, before relaxing and in one cell of its face, in Nb, N at 0.3 Å, Nb at 1.9 Å, N at 2.2 Å"], "other_endings": [], "bonding": "shortest distance across 2.39 Å (N–Sb, the film's atom first); contacts within 1.17 times their covalent radii and 0.7 Å of both atoms' shortest: N–Sb 1.1 per nm² at 2.39 Å, Nb–Se 10.8 per nm² at 2.49–2.76 Å, Nb–Sb 5.4 per nm² at 2.70–3.09 Å", "structure": {"cell_A": [[7.983, 0.0, 0.0], [0.0, 11.636, 0.0], [0.0, 0.0, 50.4]], "symbols": "Se Sb Se Se Sb Sb Se Se Sb Se Se Sb Se Se Sb Sb Se Se Sb Se Se Sb Se Se Sb Sb Se Se Sb Se Se Sb Se Se Sb Sb Se Se Sb Se Se Sb Se Se Sb Sb Se Se Sb Se Se Sb Se Se Sb Sb Se Se Sb Se Se Sb Se Se Sb Sb Se Se Sb Se Se Sb Se Se Sb Sb Se Se Sb Se N Nb N Nb N Nb N Nb N Nb N Nb N Nb N Nb N Nb N Nb N Nb N Nb N Nb N Nb N Nb N Nb N Nb N Nb N Nb N Nb N Nb N Nb N Nb N Nb N Nb N Nb N Nb N Nb N Nb N Nb N Nb N Nb N Nb N Nb N Nb N Nb N Nb N Nb N Nb N Nb N Nb N Nb N Nb N Nb N Nb N Nb N Nb N Nb N Nb N Nb N Nb N Nb N Nb N Nb N Nb N Nb", "substrate_atoms": 80, "positions_from_the_learned_potential_A": [[0.99, 2.22, 6.77], [2.99, 0.53, 7.64], [2.99, 5.28, 7.58], [1.0, 10.08, 8.76], [0.99, 4.04, 8.83], [2.99, 7.88, 9.74], [2.99, 1.49, 10.02], [0.99, 6.42, 10.85], [0.99, 11.21, 11.09], [2.99, 9.39, 11.92], [1.0, 3.57, 12.87], [2.99, 5.38, 13.65], [2.99, 0.63, 13.86], [1.0, 7.3, 14.75], [1.0, 2.0, 15.03], [2.99, 9.64, 15.75], [2.99, 4.33, 16.03], [1.0, 11.0, 16.92], [1.0, 6.26, 17.13], [2.99, 8.07, 17.91], [1.0, 2.25, 18.87], [2.99, 0.44, 19.65], [2.99, 5.18, 19.86], [1.0, 10.15, 20.75], [1.0, 3.82, 21.03], [2.99, 7.81, 21.75], [2.99, 1.49, 22.03], [1.0, 6.45, 22.92], [1.0, 11.2, 23.13], [2.99, 9.39, 23.91], [1.01, 3.63, 24.83], [3.17, 5.65, 25.85], [2.96, 0.74, 26.02], [1.0, 6.89, 27.01], [1.12, 2.27, 27.07], [4.0, 9.42, 27.41], [3.06, 4.04, 27.93], [7.59, 11.25, 29.86], [1.84, 5.23, 30.17], [2.99, 9.56, 29.96], [4.99, 2.22, 6.77], [6.98, 0.53, 7.64], [6.98, 5.28, 7.58], [4.99, 10.08, 8.76], [4.98, 4.04, 8.83], [6.98, 7.88, 9.74], [6.98, 1.49, 10.02], [4.99, 6.42, 10.85], [4.98, 11.21, 11.09], [6.99, 9.39, 11.92], [4.99, 3.57, 12.87], [6.99, 5.38, 13.65], [6.99, 0.63, 13.86], [4.99, 7.3, 14.75], [4.99, 2.0, 15.03], [6.99, 9.64, 15.75], [6.99, 4.33, 16.03], [4.99, 11.0, 16.92], [4.99, 6.26, 17.13], [6.99, 8.07, 17.91], [4.99, 2.25, 18.87], [6.99, 0.44, 19.65], [6.99, 5.18, 19.86], [4.99, 10.15, 20.75], [4.99, 3.82, 21.03], [6.99, 7.81, 21.75], [6.99, 1.49, 22.03], [4.99, 6.45, 22.92], [4.99, 11.2, 23.13], [6.99, 9.39, 23.91], [5.32, 3.72, 25.26], [7.43, 5.77, 25.31], [6.89, 0.49, 25.98], [5.02, 7.04, 27.21], [4.97, 2.02, 27.18], [6.85, 10.03, 27.54], [6.93, 2.76, 29.97], [3.16, 1.28, 29.98], [5.91, 5.45, 30.12], [6.94, 8.14, 30.01], [2.53, 4.02, 43.63], [1.04, 2.57, 43.39], [0.45, 4.02, 41.83], [2.74, 4.02, 41.53], [2.22, 2.56, 39.92], [0.54, 4.02, 39.62], [0.02, 2.56, 38.03], [2.31, 2.56, 37.72], [1.79, 4.01, 36.15], [0.09, 2.55, 35.82], [3.58, 2.55, 34.23], [1.89, 4.0, 33.95], [1.37, 2.59, 32.43], [7.62, 1.15, 31.95], [6.52, 5.47, 43.63], [5.03, 4.02, 43.39], [4.45, 5.47, 41.83], [6.73, 5.47, 41.53], [6.22, 4.02, 39.92], [4.53, 5.47, 39.62], [4.01, 4.02, 38.03], [6.3, 4.02, 37.72], [5.79, 5.47, 36.16], [4.09, 4.01, 35.84], [7.58, 4.01, 34.25], [5.89, 5.46, 33.96], [5.37, 4.04, 32.46], [3.64, 2.63, 32.0], [2.53, 6.93, 43.63], [1.04, 5.48, 43.39], [0.45, 6.93, 41.83], [2.74, 6.93, 41.53], [2.22, 5.47, 39.92], [0.54, 6.93, 39.62], [0.02, 5.47, 38.03], [2.31, 5.47, 37.72], [1.8, 6.93, 36.15], [0.1, 5.47, 35.84], [3.59, 5.47, 34.29], [1.89, 6.94, 33.94], [1.39, 5.48, 32.49], [7.68, 4.06, 32.03], [6.52, 8.38, 43.63], [5.03, 6.93, 43.39], [4.45, 8.38, 41.83], [6.73, 8.38, 41.53], [6.22, 6.93, 39.92], [4.53, 8.38, 39.62], [4.01, 6.93, 38.03], [6.3, 6.93, 37.72], [5.79, 8.39, 36.14], [4.09, 6.93, 35.84], [7.58, 6.93, 34.26], [5.87, 8.39, 33.92], [5.39, 6.91, 32.49], [3.71, 5.48, 32.11], [2.53, 9.84, 43.63], [1.04, 8.39, 43.39], [0.45, 9.84, 41.83], [2.74, 9.84, 41.53], [2.22, 8.38, 39.92], [0.54, 9.84, 39.62], [0.02, 8.38, 38.03], [2.31, 8.38, 37.72], [1.8, 9.84, 36.13], [0.1, 8.39, 35.82], [3.58, 8.39, 34.23], [1.88, 9.84, 33.88], [1.37, 8.35, 32.42], [7.66, 6.87, 32.07], [6.52, 11.29, 43.63], [5.03, 9.84, 43.39], [4.45, 11.29, 41.83], [6.73, 11.29, 41.53], [6.22, 9.84, 39.92], [4.53, 11.29, 39.62], [4.01, 9.84, 38.03], [6.3, 9.84, 37.72], [5.78, 11.29, 36.12], [4.09, 9.84, 35.81], [7.57, 9.84, 34.21], [5.86, 11.29, 33.87], [5.36, 9.82, 32.4], [3.7, 8.32, 32.04], [2.53, 1.11, 43.63], [1.04, 11.29, 43.39], [0.45, 1.11, 41.83], [2.74, 1.11, 41.53], [2.22, 11.29, 39.92], [0.54, 1.11, 39.62], [0.02, 11.29, 38.03], [2.31, 11.29, 37.72], [1.79, 1.1, 36.12], [0.09, 11.29, 35.8], [3.58, 11.29, 34.19], [1.87, 1.1, 33.87], [1.38, 11.29, 32.39], [7.66, 9.78, 31.95], [6.52, 2.56, 43.63], [5.03, 1.11, 43.39], [4.45, 2.56, 41.83], [6.73, 2.56, 41.53], [6.22, 1.11, 39.92], [4.53, 2.56, 39.62], [4.01, 1.11, 38.03], [6.3, 1.11, 37.72], [5.79, 2.56, 36.13], [4.08, 1.1, 35.81], [7.57, 1.11, 34.2], [5.86, 2.55, 33.9], [5.35, 1.11, 32.4], [3.66, 11.28, 31.93]], "relaxed_positions_A": [[0.99, 2.22, 6.77], [2.99, 0.53, 7.64], [2.99, 5.28, 7.58], [1.0, 10.08, 8.76], [0.99, 4.04, 8.83], [2.99, 7.88, 9.74], [2.99, 1.49, 10.02], [0.99, 6.42, 10.85], [0.99, 11.21, 11.09], [2.99, 9.39, 11.92], [1.0, 3.57, 12.87], [2.99, 5.38, 13.65], [2.99, 0.63, 13.86], [1.0, 7.3, 14.75], [1.0, 2.0, 15.03], [2.99, 9.64, 15.75], [2.99, 4.33, 16.03], [1.0, 11.0, 16.92], [1.0, 6.26, 17.13], [2.99, 8.07, 17.91], [1.0, 2.25, 18.87], [2.99, 0.44, 19.65], [2.99, 5.18, 19.86], [1.0, 10.15, 20.75], [1.0, 3.82, 21.03], [2.99, 7.81, 21.75], [2.99, 1.49, 22.03], [1.0, 6.45, 22.92], [1.0, 11.2, 23.13], [2.99, 9.39, 23.91], [1.0, 3.57, 24.83], [3.05, 5.68, 25.87], [3.02, 0.78, 26.01], [0.8, 6.68, 27.12], [1.18, 2.28, 27.12], [4.14, 9.49, 27.47], [3.1, 4.06, 27.93], [7.78, 11.26, 29.84], [1.83, 5.21, 30.16], [3.02, 9.53, 29.9], [4.99, 2.22, 6.77], [6.98, 0.53, 7.64], [6.98, 5.28, 7.58], [4.99, 10.08, 8.76], [4.98, 4.04, 8.83], [6.98, 7.88, 9.74], [6.98, 1.49, 10.02], [4.99, 6.42, 10.85], [4.98, 11.21, 11.09], [6.99, 9.39, 11.92], [4.99, 3.57, 12.87], [6.99, 5.38, 13.65], [6.99, 0.63, 13.86], [4.99, 7.3, 14.75], [4.99, 2.0, 15.03], [6.99, 9.64, 15.75], [6.99, 4.33, 16.03], [4.99, 11.0, 16.92], [4.99, 6.26, 17.13], [6.99, 8.07, 17.91], [4.99, 2.25, 18.87], [6.99, 0.44, 19.65], [6.99, 5.18, 19.86], [4.99, 10.15, 20.75], [4.99, 3.82, 21.03], [6.99, 7.81, 21.75], [6.99, 1.49, 22.03], [4.99, 6.45, 22.92], [4.99, 11.2, 23.13], [6.99, 9.39, 23.91], [5.3, 3.75, 25.24], [7.35, 5.64, 25.27], [6.93, 0.49, 25.98], [4.95, 7.05, 27.21], [5.04, 2.04, 27.21], [7.03, 10.04, 27.59], [6.98, 2.75, 29.92], [3.23, 1.28, 29.94], [5.86, 5.38, 30.09], [7.05, 8.13, 29.97], [2.51, 4.01, 43.63], [1.02, 2.56, 43.39], [0.44, 4.01, 41.82], [2.72, 4.01, 41.53], [2.21, 2.56, 39.92], [0.52, 4.01, 39.62], [0.0, 2.56, 38.03], [2.29, 2.56, 37.72], [1.77, 4.0, 36.15], [0.08, 2.55, 35.82], [3.57, 2.54, 34.22], [1.86, 4.0, 33.96], [1.38, 2.58, 32.43], [7.61, 1.15, 31.96], [6.5, 5.46, 43.63], [5.02, 4.01, 43.39], [4.43, 5.46, 41.82], [6.71, 5.46, 41.53], [6.2, 4.01, 39.92], [4.51, 5.46, 39.62], [3.99, 4.01, 38.03], [6.28, 4.01, 37.72], [5.77, 5.46, 36.15], [4.07, 4.0, 35.84], [7.57, 4.0, 34.24], [5.87, 5.46, 33.97], [5.36, 4.03, 32.5], [3.62, 2.62, 32.01], [2.51, 6.92, 43.63], [1.02, 5.47, 43.39], [0.44, 6.92, 41.82], [2.72, 6.92, 41.53], [2.21, 5.46, 39.92], [0.52, 6.92, 39.62], [0.0, 5.46, 38.03], [2.29, 5.46, 37.72], [1.78, 6.93, 36.15], [0.09, 5.46, 35.84], [3.56, 5.46, 34.29], [1.87, 6.93, 33.96], [1.37, 5.47, 32.49], [7.66, 4.07, 32.05], [6.5, 8.37, 43.63], [5.02, 6.92, 43.39], [4.43, 8.37, 41.82], [6.71, 8.37, 41.53], [6.2, 6.92, 39.92], [4.51, 8.37, 39.62], [3.99, 6.92, 38.03], [6.28, 6.92, 37.72], [5.77, 8.38, 36.13], [4.07, 6.92, 35.84], [7.57, 6.93, 34.24], [5.85, 8.38, 33.92], [5.36, 6.89, 32.5], [3.68, 5.47, 32.11], [2.51, 9.83, 43.63], [1.02, 8.38, 43.39], [0.44, 9.83, 41.82], [2.72, 9.83, 41.53], [2.21, 8.37, 39.92], [0.52, 9.83, 39.62], [0.0, 8.37, 38.03], [2.29, 8.37, 37.72], [1.78, 9.83, 36.12], [0.08, 8.38, 35.83], [3.58, 8.38, 34.22], [1.86, 9.83, 33.9], [1.4, 8.36, 32.43], [7.65, 6.86, 32.06], [6.5, 11.28, 43.63], [5.02, 9.83, 43.39], [4.43, 11.28, 41.82], [6.71, 11.28, 41.53], [6.2, 9.83, 39.92], [4.51, 11.28, 39.62], [3.99, 9.83, 38.03], [6.28, 9.83, 37.72], [5.77, 11.28, 36.12], [4.07, 9.83, 35.81], [7.57, 9.83, 34.21], [5.85, 11.28, 33.89], [5.36, 9.82, 32.41], [3.65, 8.31, 32.04], [2.51, 1.1, 43.63], [1.02, 11.29, 43.39], [0.44, 1.1, 41.82], [2.72, 1.1, 41.53], [2.21, 11.28, 39.92], [0.52, 1.1, 39.62], [0.0, 11.28, 38.03], [2.29, 11.28, 37.72], [1.78, 1.1, 36.12], [0.08, 11.28, 35.81], [3.57, 11.29, 34.19], [1.85, 1.1, 33.89], [1.39, 11.28, 32.4], [7.64, 9.78, 31.96], [6.5, 2.56, 43.63], [5.02, 1.1, 43.39], [4.43, 2.55, 41.82], [6.71, 2.56, 41.53], [6.2, 1.1, 39.92], [4.51, 2.56, 39.62], [3.99, 1.1, 38.03], [6.28, 1.1, 37.72], [5.77, 2.55, 36.13], [4.07, 1.1, 35.81], [7.57, 1.1, 34.2], [5.85, 2.54, 33.91], [5.36, 1.1, 32.42], [3.65, 11.28, 31.95]], "largest_force_eV_per_A": 0.076}, "notes_on_the_results": {"warnings": ["The Fermi level has reached r²SCAN's own conduction band, whose carriers hold it back, so the barriers are less sure. The edges are read just behind the relaxed atoms.", "The joined cell has rearranged, moving an atom of Se in Sb₂Se₃ by 2.8 Å, and another search could end elsewhere.", "The crystals have begun to react or mix, and the values include that. These atoms have lost at least half of their shortest bonds to their own crystal, and are bonded to the other: 4 Se of Sb₂Se₃ (from Sb to Nb), 1 Sb of Sb₂Se₃ (from Se to N) and 1 Sb of Sb₂Se₃ (from Se to Nb)."]}, "run_times": ["structure search with the learned potential PET-MAD and D3 (192 atoms): 536 s on 16 vCPUs (AMD EPYC).", "r²SCAN+rVV10 potentials and edges of a bulk crystal in our DFT code (20 atoms): 27 s on 16 vCPUs (AMD EPYC).", "HSE06 band edges of a bulk crystal in our DFT code (20 atoms): 43 s on 16 vCPUs (AMD EPYC).", "r²SCAN+rVV10 relaxation of a slab in our DFT code, 3 runs (80 to 192 atoms): 81 to 675 s each on 16 vCPUs (AMD EPYC, Intel Xeon).", "r²SCAN+rVV10 single point of a slab in our DFT code (192 atoms): 588 s on 60 vCPUs (Intel Xeon).", "r²SCAN+rVV10 single point of a slab in our DFT code, 2 runs (80 to 112 atoms): 150 to 160 s each on 16 vCPUs (AMD EPYC)."]}